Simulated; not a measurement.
{"series": "The 180° wall on (100), in PbTiO₃ alloyed with Ca, in arrangement 1", "what_changes": "the share of its Pb that is replaced", "about": "These values are gathered from the members' own records, and the series may have further members that aren't given here. A pair of members is compared in the methods that have both. The methods disagree on it if two put it in opposite orders, each by more than any stated margin, and it's otherwise too close to tell if one is within that margin. Signs are counted likewise. A percentage is null where the mean size is within the margin. Agreement between methods doesn't show that they're right.", "quantities": [{"quantity": "the wall's energy, in mJ/m²", "methods_and_checks": ["Plane-wave PAW DFT at 0 K in the DFT code. The structures are r²SCAN+rVV10's, and the other methods are single points on those. No directly measured wall energy was found to check these against."], "members": [{"member": "16.7%", "r²SCAN+rVV10": 237.0, "r²SCAN": 240.0, "PBEsol": 220.0, "LDA": 245.0, "HSE06": 258.0}, {"member": "33.3%", "note": "As those two cells relaxed, 1 of their 72 rows moved by over a third of a reversal, so the walls aren't all flat.", "r²SCAN+rVV10": 170.0, "r²SCAN": 175.0, "PBEsol": 170.0, "LDA": 207.0, "HSE06": 207.0}], "agreement": {"margin": 10.0, "all methods": {"on_each_member's_sign": {"agree": 2, "disagree": 0}, "on_each_pair's_order": {"agree": 1, "disagree": 0}}, "r²SCAN against r²SCAN+rVV10": {"on_each_member's_sign": {"agree": 2, "disagree": 0}, "on_each_pair's_order": {"agree": 1, "disagree": 0}, "mean_difference": 4.0, "mean_absolute_difference_as_percent_of_the_mean_size": 2.0, "mean_absolute_difference_in_changes_between_members_as_percent_of_their_mean_size": 3.0}, "PBEsol against r²SCAN+rVV10": {"on_each_member's_sign": {"agree": 2, "disagree": 0}, "on_each_pair's_order": {"agree": 1, "disagree": 0}, "mean_difference": -8.5, "mean_absolute_difference_as_percent_of_the_mean_size": 4.2, "mean_absolute_difference_in_changes_between_members_as_percent_of_their_mean_size": 25.4}, "LDA against r²SCAN+rVV10": {"on_each_member's_sign": {"agree": 2, "disagree": 0}, "on_each_pair's_order": {"agree": 1, "disagree": 0}, "mean_difference": 22.5, "mean_absolute_difference_as_percent_of_the_mean_size": 11.1, "mean_absolute_difference_in_changes_between_members_as_percent_of_their_mean_size": 43.3}, "HSE06 against r²SCAN+rVV10": {"on_each_member's_sign": {"agree": 2, "disagree": 0}, "on_each_pair's_order": {"agree": 1, "disagree": 0}, "mean_difference": 29.0, "mean_absolute_difference_as_percent_of_the_mean_size": 14.3, "mean_absolute_difference_in_changes_between_members_as_percent_of_their_mean_size": 23.9}}}, {"quantity": "the mean barrier to one step of the wall, in mJ/m²", "methods_and_checks": ["Plane-wave PAW DFT at 0 K in the DFT code. The structures are r²SCAN+rVV10's, and the other methods are single points on those. These barriers are for a periodic cell, and none has been checked against a measurement. In AlN eight defects' effects on one changed by 100% of their mean size, on average, in a cell of twice the area. The wall was held flat, so that all the rows of atoms in one plane reverse together. A wall that moves row by row meets lower barriers."], "members": [{"member": "16.7%", "r²SCAN+rVV10": 183.0, "r²SCAN": 189.0, "PBEsol": 182.0, "LDA": 197.0, "HSE06": 212.0}, {"member": "33.3%", "note": "As those two cells relaxed, 1 of their 72 rows moved by over a third of a reversal, so the walls aren't all flat.", "r²SCAN+rVV10": 143.0, "r²SCAN": 150.0, "PBEsol": 153.0, "LDA": 173.0, "HSE06": 176.0}], "agreement": {"margin": 10.0, "all methods": {"on_each_member's_sign": {"agree": 2, "disagree": 0}, "on_each_pair's_order": {"agree": 1, "disagree": 0}}, "r²SCAN against r²SCAN+rVV10": {"on_each_member's_sign": {"agree": 2, "disagree": 0}, "on_each_pair's_order": {"agree": 1, "disagree": 0}, "mean_difference": 6.5, "mean_absolute_difference_as_percent_of_the_mean_size": 4.0, "mean_absolute_difference_in_changes_between_members_as_percent_of_their_mean_size": 2.5}, "PBEsol against r²SCAN+rVV10": {"on_each_member's_sign": {"agree": 2, "disagree": 0}, "on_each_pair's_order": {"agree": 1, "disagree": 0}, "mean_difference": 4.5, "mean_absolute_difference_as_percent_of_the_mean_size": 3.4, "mean_absolute_difference_in_changes_between_members_as_percent_of_their_mean_size": 27.5}, "LDA against r²SCAN+rVV10": {"on_each_member's_sign": {"agree": 2, "disagree": 0}, "on_each_pair's_order": {"agree": 1, "disagree": 0}, "mean_difference": 22.0, "mean_absolute_difference_as_percent_of_the_mean_size": 13.5, "mean_absolute_difference_in_changes_between_members_as_percent_of_their_mean_size": 40.0}, "HSE06 against r²SCAN+rVV10": {"on_each_member's_sign": {"agree": 2, "disagree": 0}, "on_each_pair's_order": {"agree": 1, "disagree": 0}, "mean_difference": 31.0, "mean_absolute_difference_as_percent_of_the_mean_size": 19.0, "mean_absolute_difference_in_changes_between_members_as_percent_of_their_mean_size": 10.0}}}]}